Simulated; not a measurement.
{"material": "P4/mmm SrNb₄O₆(001) on P4₂/mbc PdSe(001)", "family": "metals on semiconductors and insulators", "design": {"substrate": "PdSe", "film": "SrNb4O6", "fit": 1}, "method": "One abrupt interface between two stoichiometric slabs in vacuum, at 0 K, with the film strained to the substrate. Indices are on the axes of each space group's standard setting. Each crystal was relaxed beforehand in r²SCAN+rVV10 in VASP. The learned potential PET-MAD ranked its faces and endings, and with D3 chose the arrangement, and but for magnetic metals and some other magnets set the film's thinning and inner displacements and each slab's far face, which DFT holds as they are. r²SCAN+rVV10 in our DFT code (PAW, 480 eV, dipole correction) relaxed up to 6 Å on each side of the interface, and the same atoms of each slab alone, for up to three pairs of endings. The values are those of the pair with the highest work of separation less the cost of its two cuts, which is the potential's less what the bare slabs gain in DFT. Band edges are those of the unstrained bulk crystals in HSE06, plus any spin–orbit shift from r²SCAN in VASP, lined up by the atoms' potentials in each slab's middle, and followed to the interface along any field there.", "check_against_measurements": {"summary": "The barriers were compared with published measurements on 249 pairs, whatever face was measured and with a pair's two barriers related by its measured gap, and were 0.45 eV off for electrons and 0.53 for holes (root mean square), with the largest misses on wide gaps. Their differences between two substrates under one metal beat predicting none, though for electrons only narrowly without the gaps of over 5 eV, but those between two metals on one substrate didn't: they were 0.44 eV off against 0.38, though 70% of those measured at 0.2 eV or more had the right sign. The works were compared with those of 62 pairs, mostly from liquid drops on ceramics or glass and then raised by 28% (the median by which the solid metals' calculated surface energies exceed their liquids' measured surface tensions), and were 0.76 J/m² too high on average, most of all on nitrides, SiC and diamond, and their differences were worse than predicting none (1.04 against 0.54 J/m²). The dipole is unchecked. Where two metals' barriers were calculated to differ by 0.65 eV or more, the measured difference was typically a third of that, so a ranking of metals is the calculation's, and may not hold in real contacts. The 25 electron barriers that were calculated at 0.6 eV or less, with 1.5 eV or more for holes, were 0.5 eV too low on average. About a fifth of the library was added after this comparison: most of its magnets, ordered alloys and semimetals, every crystal of over 24 atoms, and those with Pr, Nd or a noble gas. Eleven electron barriers with those metals, seven of them Cr's, were then 0.77 eV off, or 0.43 without Cr on BN, which was 2.2 eV too low. Three more were stopped unfinished.", "properties": {"electron barrier": {"bar": "missed, with an error in a change of substrate of 0.63 eV, against a bar of 0.40 and 1.31 for predicting no change", "least_change_taken_as_resolved": "0.65 eV"}, "hole barrier": {"bar": "missed, with an error in a change of substrate of 0.80 eV, against a bar of 0.40 and 1.71 for predicting no change", "least_change_taken_as_resolved": "0.8 eV"}}, "failed": {"a barrier's change between two metals on one substrate": "an error of 0.44 eV, against a bar of 0.40 and 0.38 for predicting no change", "work of separation": "an error in a change of 1.04 J/m², against a bar of 0.45 and 0.54 for predicting no change"}}, "known_limit": "An outer plane is only partly filled on PdSe(001) (which keeps Pd₄ of a plane of Pd₈). Such a face's bare levels may be far from a real surface's, and so may the line-up where the crystals hardly bond. Against measurements of liquid metals on crystals with a gap, this method's works of separation did worse than predicting no change. They are those of ideal, clean faces, and can be many times the measured ones, above all on diamond, SiC and nitrides.", "warnings": ["Only those faces of PdSe that have small cells were tried, so it may have one of lower energy.", "Nothing tests whether the two crystals would react, or whether this interface could be grown. Other faces, endings or oxygen contents can give very different values."], "caution": "Some of these results are doubtful; see the notes after them.", "substrate": {"formula": "PdSe", "space_group": "P4_2/mbc", "lattice_lengths_A": [11.649, 11.649, 7.026], "face": "(001)", "cells_in_the_ending": 1, "outer_planes_before_relaxing": "Pd₄, Pd₄Se₈ at 1.7 Å, Se₄ at 1.9 Å", "hse06_gap_eV": 0.91, "r2scan_rvv10_gap_without_spin_orbit_coupling_eV": 0.36, "spin_orbit_coupling_included": true, "bare_ionisation_energy_eV": 5.97, "bare_electron_affinity_eV": 5.06}, "film": {"formula": "SrNb4O6", "space_group": "P4/mmm", "lattice_lengths_A": [4.162, 4.162, 16.19], "face": "(001)", "cells_in_the_ending": 1, "outer_planes_before_relaxing": "SrO, NbO₂ at 2.0 Å", "note": "The lattice lengths are the unstrained crystal's, and the bare levels the strained film's.", "bare_work_function_eV": 1.56}, "fit": "8 cells of SrNb₄O₆(001) on 1 of PdSe(001), with [1-10] along [100], in 135.7 Å² and 344 atoms; the film is strained by −1.1% and −1.1% in the plane and +0.7% along its normal", "values": {"electron_barrier_eV": 0.2, "hole_barrier_eV": 0.71, "work_of_separation_J_per_m2": 1.77, "shortest_distance_across_A": 2.16, "interface_dipole_eV": -3.69}, "standard_errors": {}, "definitions": {"electron_barrier_eV": "The substrate's conduction edge less the Fermi level.", "hole_barrier_eV": "The Fermi level less the substrate's valence edge.", "work_of_separation_J_per_m2": "The energy to part the interface into two relaxed slabs, with the film still strained.", "shortest_distance_across_A": "The shortest distance between an atom of the substrate and one of the film.", "interface_dipole_eV": "How far joining raises the film's levels against the substrate's, from where a common vacuum level puts them."}, "search": ["the learned potential PET-MAD, with D3's dispersion, relaxed 32 placings of 2 pairs of endings, and has a work of separation of 1.80 J/m² for this one", "PdSe ends, before relaxing and in one cell of its face, in Pd₄, Pd₄Se₈ at 1.7 Å, Se₄ at 1.9 Å", "SrNb₄O₆ ends, before relaxing and in one cell of its face, in SrO, NbO₂ at 2.0 Å"], "other_endings": ["in the same DFT with SrNb₄O₆ ending in NbO₂, Nb₂O at 2.2 Å, which ranks 0.54 J/m² behind: electron barrier 0.21 eV, hole barrier 0.70 eV, dipole −2.37 eV and work of separation 1.24 J/m² (its joined cell's furthest atom, of Pd, moved 2.12 Å; less sure, for charge in r²SCAN's own bands, states deep in a bare slab's gap, a rearranged joined cell and a rearranged bare slab)"], "bonding": "shortest distance across 2.16 Å (O–Pd, the film's atom first); contacts within 1.17 times their covalent radii and 0.7 Å of both atoms' shortest: O–Pd 2.2 per nm² at 2.16–2.22 Å, Sr–Pd 5.9 per nm² at 2.95–3.77 Å, Sr–Se 13.3 per nm² at 3.06–3.56 Å", "structure": {"cell_A": [[11.649, 0.0, 0.0], [0.0, 11.649, 0.0], [0.0, 0.0, 53.76]], "symbols": "Pd Pd Pd Pd Se Se Se Se Pd Pd Pd Pd Se Se Se Se Se Se Se Se Pd Pd Pd Pd Pd Pd Pd Pd Se Se Se Se Pd Pd Pd Pd Se Se Se Se Se Se Se Se Pd Pd Pd Pd Pd Pd Pd Pd Se Se Se Se Pd Pd Pd Pd Se Se Se Se Se Se Se Se Pd Pd Pd Pd Pd Pd Pd Pd Se Se Se Se Pd Pd Pd Pd Se Se Se Se Se Se Se Se Pd Pd Pd Pd Pd Pd Pd Pd Se Se Se Se Pd Pd Pd Pd Se Se Se Se Se Se Se Se Pd Pd Pd Pd Pd Pd Pd Pd Se Se Se Se Pd Pd Pd Pd Se Se Se Se Se Se Se Se Pd Pd Pd Pd Pd Pd Pd Pd Se Se Se Se Pd Pd Pd Pd Se Se Se Se Se Se Se Se Pd Pd Pd Pd O O Nb Nb Nb O Nb O O O Nb Nb Nb O O Sr O Nb O O O Sr O O Nb Nb Nb O Nb O O O Nb Nb Nb O O Sr O Nb O O O Sr O O Nb Nb Nb O Nb O O O Nb Nb Nb O O Sr O Nb O O O Sr O O Nb Nb Nb O Nb O O O Nb Nb Nb O O Sr O Nb O O O Sr O O Nb Nb Nb O Nb O O O Nb Nb Nb O O Sr O Nb O O O Sr O O Nb Nb Nb O Nb O O O Nb Nb Nb O O Sr O Nb O O O Sr O O Nb Nb Nb O Nb O O O Nb Nb Nb O O Sr O Nb O O O Sr O O Nb Nb Nb O Nb O O O Nb Nb Nb O O Sr O Nb O O O Sr", "substrate_atoms": 168, "positions_from_the_learned_potential_A": [[1.31, 11.26, 7.02], [10.36, 0.35, 7.0], [3.19, 8.98, 7.38], [8.45, 2.61, 7.37], [9.54, 10.09, 8.16], [2.1, 1.54, 8.16], [7.83, 4.78, 8.12], [3.82, 6.82, 8.14], [1.35, 7.05, 8.37], [7.15, 10.22, 8.45], [10.29, 4.55, 8.36], [4.48, 1.41, 8.47], [4.73, 10.58, 8.28], [10.53, 6.95, 8.1], [6.91, 1.04, 8.3], [1.12, 4.65, 8.09], [1.15, 9.5, 8.56], [10.49, 2.1, 8.55], [4.58, 3.84, 8.41], [7.07, 7.78, 8.41], [11.02, 10.09, 10.13], [0.62, 1.55, 10.13], [5.3, 7.3, 10.05], [6.36, 4.33, 10.04], [8.98, 7.45, 9.96], [2.67, 4.2, 9.96], [3.09, 9.99, 10.05], [8.55, 1.65, 10.06], [10.39, 2.06, 11.66], [1.26, 9.58, 11.66], [7.14, 7.87, 11.58], [4.52, 3.78, 11.58], [10.33, 4.51, 11.8], [4.52, 1.33, 11.76], [1.32, 7.13, 11.8], [7.12, 10.32, 11.77], [6.96, 1.12, 11.79], [1.12, 4.69, 11.76], [4.68, 10.52, 11.78], [10.53, 6.96, 11.76], [2.11, 1.28, 12.01], [9.54, 10.37, 12.01], [3.77, 7.1, 11.97], [7.88, 4.55, 11.97], [1.51, 11.12, 13.54], [10.14, 0.53, 13.54], [7.34, 6.35, 13.54], [4.31, 5.3, 13.54], [4.16, 8.95, 13.54], [7.48, 2.7, 13.54], [9.99, 8.52, 13.54], [1.66, 3.13, 13.54], [9.59, 10.37, 15.12], [2.06, 1.28, 15.12], [7.89, 4.54, 15.12], [3.76, 7.1, 15.12], [1.31, 7.14, 15.3], [7.14, 10.33, 15.3], [10.33, 4.51, 15.3], [4.51, 1.31, 15.3], [4.7, 10.52, 15.3], [10.52, 6.95, 15.3], [6.95, 1.12, 15.3], [1.12, 4.7, 15.3], [1.28, 9.59, 15.47], [10.37, 2.06, 15.47], [4.54, 3.76, 15.47], [7.1, 7.89, 15.47], [11.12, 10.14, 17.06], [0.53, 1.51, 17.06], [5.3, 7.34, 17.06], [6.35, 4.31, 17.06], [8.95, 7.48, 17.06], [2.7, 4.16, 17.06], [3.13, 9.99, 17.06], [8.52, 1.66, 17.06], [10.37, 2.06, 18.64], [1.28, 9.59, 18.64], [7.1, 7.89, 18.64], [4.54, 3.76, 18.64], [10.33, 4.51, 18.81], [4.51, 1.31, 18.81], [1.31, 7.14, 18.81], [7.14, 10.33, 18.81], [6.95, 1.12, 18.81], [1.12, 4.7, 18.81], [4.7, 10.52, 18.81], [10.52, 6.95, 18.81], [2.06, 1.28, 18.99], [9.59, 10.37, 18.99], [3.76, 7.1, 18.99], [7.89, 4.54, 18.99], [1.51, 11.12, 20.57], [10.14, 0.53, 20.57], [7.34, 6.35, 20.57], [4.31, 5.3, 20.57], [4.16, 8.95, 20.57], [7.48, 2.7, 20.57], [9.99, 8.52, 20.57], [1.66, 3.13, 20.57], [9.59, 10.37, 22.15], [2.06, 1.28, 22.15], [7.89, 4.54, 22.15], [3.76, 7.1, 22.15], [1.31, 7.14, 22.32], [7.14, 10.33, 22.32], [10.33, 4.51, 22.32], [4.51, 1.31, 22.32], [4.7, 10.52, 22.32], [10.52, 6.95, 22.32], [6.95, 1.12, 22.32], [1.12, 4.7, 22.32], [1.28, 9.59, 22.5], [10.37, 2.06, 22.5], [4.54, 3.76, 22.5], [7.1, 7.89, 22.5], [11.12, 10.14, 24.08], [0.53, 1.51, 24.08], [5.3, 7.34, 24.08], [6.35, 4.31, 24.08], [8.95, 7.48, 24.08], [2.7, 4.16, 24.08], [3.13, 9.99, 24.08], [8.52, 1.66, 24.08], [10.37, 2.0, 25.68], [1.28, 9.6, 25.66], [7.12, 7.87, 25.66], [4.52, 3.72, 25.62], [10.37, 4.46, 25.83], [4.43, 1.29, 25.88], [1.3, 7.16, 25.81], [7.13, 10.3, 25.86], [6.88, 1.08, 25.72], [1.16, 4.7, 25.9], [4.67, 10.48, 25.9], [10.53, 6.91, 25.84], [1.99, 1.32, 26.1], [9.59, 10.28, 26.02], [3.74, 7.16, 25.96], [7.93, 4.52, 25.93], [1.45, 11.09, 27.61], [10.05, 0.45, 27.59], [7.57, 6.34, 27.52], [3.98, 5.23, 27.44], [4.16, 8.88, 27.65], [7.46, 2.66, 27.44], [10.0, 8.44, 27.64], [1.54, 3.14, 27.76], [9.53, 10.26, 29.23], [1.82, 1.22, 29.32], [7.84, 4.4, 29.16], [3.7, 7.04, 29.18], [1.26, 7.04, 29.47], [7.05, 10.11, 29.32], [10.26, 4.49, 29.45], [4.31, 1.14, 29.19], [4.6, 10.31, 29.58], [10.45, 6.95, 29.55], [6.73, 0.91, 28.94], [1.02, 4.6, 29.73], [1.1, 9.52, 29.54], [10.19, 2.0, 29.54], [4.16, 3.65, 29.32], [7.22, 7.67, 29.57], [5.73, 5.66, 29.57], [6.33, 2.89, 30.47], [2.55, 10.81, 30.99], [8.22, 0.68, 30.76], [10.19, 7.17, 46.76], [7.28, 7.17, 46.76], [8.74, 5.72, 46.63], [10.19, 7.17, 44.71], [7.28, 7.16, 44.71], [8.74, 8.62, 44.53], [8.74, 5.71, 42.51], [10.19, 7.17, 42.51], [7.28, 7.17, 42.51], [8.74, 8.62, 40.46], [10.19, 7.17, 40.37], [7.28, 7.17, 40.37], [8.74, 5.71, 38.41], [10.19, 7.17, 38.24], [7.28, 7.17, 38.23], [8.68, 8.8, 36.3], [8.69, 5.45, 36.31], [8.75, 5.87, 34.39], [10.11, 7.22, 34.66], [7.24, 7.1, 34.55], [8.81, 5.84, 32.5], [8.65, 8.79, 32.02], [4.37, 7.17, 46.76], [1.46, 7.17, 46.76], [2.92, 5.72, 46.63], [4.37, 7.17, 44.71], [1.46, 7.16, 44.71], [2.91, 8.62, 44.53], [2.91, 5.71, 42.51], [4.37, 7.17, 42.51], [1.46, 7.17, 42.51], [2.91, 8.62, 40.46], [4.37, 7.17, 40.37], [1.46, 7.17, 40.37], [2.91, 5.71, 38.41], [4.37, 7.17, 38.24], [1.46, 7.17, 38.23], [2.89, 8.69, 36.36], [2.7, 5.69, 36.3], [2.91, 5.79, 34.33], [4.23, 7.29, 34.57], [1.43, 7.15, 34.08], [3.36, 5.61, 32.51], [3.25, 8.16, 32.03], [7.28, 4.26, 46.76], [4.37, 4.26, 46.76], [5.83, 2.8, 46.63], [7.28, 4.25, 44.71], [4.37, 4.25, 44.71], [5.82, 5.71, 44.53], [5.82, 2.8, 42.51], [7.28, 4.25, 42.51], [4.37, 4.25, 42.51], [5.82, 5.71, 40.46], [7.28, 4.26, 40.37], [4.37, 4.25, 40.37], [5.82, 2.8, 38.41], [7.28, 4.25, 38.24], [4.37, 4.26, 38.23], [5.85, 5.77, 36.39], [6.06, 2.78, 36.33], [5.78, 2.86, 34.38], [7.32, 4.2, 34.18], [4.49, 4.37, 34.69], [5.3, 2.77, 32.56], [5.93, 5.68, 32.49], [10.19, 1.35, 46.76], [7.28, 1.34, 46.76], [8.74, 11.54, 46.63], [10.19, 1.34, 44.71], [7.28, 1.34, 44.71], [8.74, 2.8, 44.53], [8.74, 11.53, 42.51], [10.19, 1.34, 42.51], [7.28, 1.34, 42.51], [8.74, 2.8, 40.46], [10.19, 1.34, 40.37], [7.28, 1.34, 40.37], [8.74, 11.53, 38.41], [10.19, 1.34, 38.24], [7.28, 1.34, 38.23], [8.73, 2.89, 36.38], [8.51, 11.48, 36.28], [8.74, 0.03, 34.33], [10.03, 1.48, 34.56], [7.19, 1.28, 34.19], [9.12, 11.3, 32.51], [9.02, 3.23, 32.26], [1.45, 4.26, 46.76], [10.19, 4.26, 46.76], [0.0, 2.8, 46.63], [1.45, 4.25, 44.71], [10.19, 4.25, 44.71], [0.0, 5.71, 44.53], [11.65, 2.8, 42.51], [1.45, 4.25, 42.51], [10.19, 4.25, 42.51], [11.65, 5.71, 40.46], [1.45, 4.26, 40.37], [10.19, 4.25, 40.37], [11.65, 2.8, 38.41], [1.46, 4.25, 38.24], [10.19, 4.26, 38.23], [0.01, 5.81, 36.35], [11.64, 2.87, 36.31], [0.04, 2.88, 34.32], [1.54, 4.21, 34.22], [10.32, 4.38, 34.25], [11.64, 2.4, 32.53], [11.42, 6.12, 32.31], [4.37, 1.35, 46.76], [1.46, 1.34, 46.76], [2.92, 11.54, 46.63], [4.37, 1.34, 44.71], [1.46, 1.34, 44.71], [2.91, 2.8, 44.53], [2.91, 11.53, 42.51], [4.37, 1.34, 42.51], [1.46, 1.34, 42.51], [2.91, 2.8, 40.46], [4.37, 1.34, 40.37], [1.46, 1.34, 40.37], [2.91, 11.53, 38.41], [4.37, 1.34, 38.24], [1.46, 1.34, 38.23], [2.88, 2.92, 36.31], [2.92, 11.33, 36.31], [2.88, 0.02, 34.36], [4.36, 1.4, 34.77], [1.46, 1.36, 34.65], [3.15, 0.53, 32.55], [2.75, 3.0, 32.0], [7.28, 10.08, 46.76], [4.37, 10.08, 46.76], [5.83, 8.63, 46.63], [7.28, 10.08, 44.71], [4.37, 10.08, 44.71], [5.82, 11.53, 44.53], [5.82, 8.62, 42.51], [7.28, 10.08, 42.51], [4.37, 10.08, 42.51], [5.82, 11.53, 40.46], [7.28, 10.08, 40.37], [4.37, 10.08, 40.37], [5.82, 8.62, 38.41], [7.28, 10.08, 38.24], [4.37, 10.08, 38.23], [5.8, 11.61, 36.37], [5.84, 8.71, 36.28], [5.79, 8.75, 34.31], [7.32, 10.01, 34.2], [4.45, 10.2, 34.21], [5.74, 8.2, 32.52], [5.59, 0.2, 32.28], [1.45, 10.08, 46.76], [10.19, 10.08, 46.76], [0.0, 8.63, 46.63], [1.45, 10.08, 44.71], [10.19, 10.08, 44.71], [0.0, 11.53, 44.53], [11.65, 8.62, 42.51], [1.45, 10.08, 42.51], [10.19, 10.08, 42.51], [11.65, 11.53, 40.46], [1.45, 10.08, 40.37], [10.19, 10.08, 40.37], [11.65, 8.62, 38.41], [1.46, 10.08, 38.24], [10.19, 10.08, 38.23], [0.03, 0.01, 36.35], [0.22, 8.49, 36.28], [11.64, 8.85, 34.33], [1.46, 10.14, 34.26], [10.28, 10.2, 34.74], [11.11, 8.59, 32.57], [11.37, 0.05, 31.55]], "relaxed_positions_A": [[1.31, 11.26, 7.02], [10.36, 0.35, 7.0], [3.19, 8.98, 7.38], [8.45, 2.61, 7.37], [9.54, 10.09, 8.16], [2.1, 1.54, 8.16], [7.83, 4.78, 8.12], [3.82, 6.82, 8.14], [1.35, 7.05, 8.37], [7.15, 10.22, 8.45], [10.29, 4.55, 8.36], [4.48, 1.41, 8.47], [4.73, 10.58, 8.28], [10.53, 6.95, 8.1], [6.91, 1.04, 8.3], [1.12, 4.65, 8.09], [1.15, 9.5, 8.56], [10.49, 2.1, 8.55], [4.58, 3.84, 8.41], [7.07, 7.78, 8.41], [11.02, 10.09, 10.13], [0.62, 1.55, 10.13], [5.3, 7.3, 10.05], [6.36, 4.33, 10.04], [8.98, 7.45, 9.96], [2.67, 4.2, 9.96], [3.09, 9.99, 10.05], [8.55, 1.65, 10.06], [10.39, 2.06, 11.66], [1.26, 9.58, 11.66], [7.14, 7.87, 11.58], [4.52, 3.78, 11.58], [10.33, 4.51, 11.8], [4.52, 1.33, 11.76], [1.32, 7.13, 11.8], [7.12, 10.32, 11.77], [6.96, 1.12, 11.79], [1.12, 4.69, 11.76], [4.68, 10.52, 11.78], [10.53, 6.96, 11.76], [2.11, 1.28, 12.01], [9.54, 10.37, 12.01], [3.77, 7.1, 11.97], [7.88, 4.55, 11.97], [1.51, 11.12, 13.54], [10.14, 0.53, 13.54], [7.34, 6.35, 13.54], [4.31, 5.3, 13.54], [4.16, 8.95, 13.54], [7.48, 2.7, 13.54], [9.99, 8.52, 13.54], [1.66, 3.13, 13.54], [9.59, 10.37, 15.12], [2.06, 1.28, 15.12], [7.89, 4.54, 15.12], [3.76, 7.1, 15.12], [1.31, 7.14, 15.3], [7.14, 10.33, 15.3], [10.33, 4.51, 15.3], [4.51, 1.31, 15.3], [4.7, 10.52, 15.3], [10.52, 6.95, 15.3], [6.95, 1.12, 15.3], [1.12, 4.7, 15.3], [1.28, 9.59, 15.47], [10.37, 2.06, 15.47], [4.54, 3.76, 15.47], [7.1, 7.89, 15.47], [11.12, 10.14, 17.06], [0.53, 1.51, 17.06], [5.3, 7.34, 17.06], [6.35, 4.31, 17.06], [8.95, 7.48, 17.06], [2.7, 4.16, 17.06], [3.13, 9.99, 17.06], [8.52, 1.66, 17.06], [10.37, 2.06, 18.64], [1.28, 9.59, 18.64], [7.1, 7.89, 18.64], [4.54, 3.76, 18.64], [10.33, 4.51, 18.81], [4.51, 1.31, 18.81], [1.31, 7.14, 18.81], [7.14, 10.33, 18.81], [6.95, 1.12, 18.81], [1.12, 4.7, 18.81], [4.7, 10.52, 18.81], [10.52, 6.95, 18.81], [2.06, 1.28, 18.99], [9.59, 10.37, 18.99], [3.76, 7.1, 18.99], [7.89, 4.54, 18.99], [1.51, 11.12, 20.57], [10.14, 0.53, 20.57], [7.34, 6.35, 20.57], [4.31, 5.3, 20.57], [4.16, 8.95, 20.57], [7.48, 2.7, 20.57], [9.99, 8.52, 20.57], [1.66, 3.13, 20.57], [9.59, 10.37, 22.15], [2.06, 1.28, 22.15], [7.89, 4.54, 22.15], [3.76, 7.1, 22.15], [1.31, 7.14, 22.32], [7.14, 10.33, 22.32], [10.33, 4.51, 22.32], [4.51, 1.31, 22.32], [4.7, 10.52, 22.32], [10.52, 6.95, 22.32], [6.95, 1.12, 22.32], [1.12, 4.7, 22.32], [1.28, 9.59, 22.5], [10.37, 2.06, 22.5], [4.54, 3.76, 22.5], [7.1, 7.89, 22.5], [11.12, 10.14, 24.08], [0.53, 1.51, 24.08], [5.3, 7.34, 24.08], [6.35, 4.31, 24.08], [8.95, 7.48, 24.08], [2.7, 4.16, 24.08], [3.13, 9.99, 24.08], [8.52, 1.66, 24.08], [10.36, 2.01, 25.68], [1.28, 9.6, 25.66], [7.12, 7.86, 25.66], [4.51, 3.73, 25.64], [10.36, 4.47, 25.81], [4.46, 1.29, 25.88], [1.3, 7.15, 25.82], [7.13, 10.29, 25.86], [6.9, 1.08, 25.75], [1.13, 4.7, 25.88], [4.68, 10.49, 25.88], [10.52, 6.91, 25.84], [2.02, 1.32, 26.09], [9.58, 10.29, 26.04], [3.74, 7.14, 25.98], [7.92, 4.51, 25.94], [1.51, 11.1, 27.61], [10.03, 0.47, 27.6], [7.57, 6.33, 27.54], [3.98, 5.24, 27.48], [4.15, 8.91, 27.63], [7.49, 2.64, 27.46], [9.98, 8.43, 27.65], [1.56, 3.14, 27.71], [9.59, 10.28, 29.22], [1.92, 1.26, 29.25], [7.86, 4.38, 29.13], [3.72, 7.07, 29.2], [1.25, 7.07, 29.42], [7.11, 10.15, 29.23], [10.3, 4.44, 29.42], [4.41, 1.23, 29.19], [4.65, 10.4, 29.49], [10.46, 6.92, 29.54], [6.84, 0.97, 29.1], [1.05, 4.61, 29.67], [1.15, 9.55, 29.55], [10.3, 1.95, 29.59], [4.24, 3.7, 29.4], [7.22, 7.7, 29.55], [5.76, 5.68, 29.59], [6.41, 3.05, 30.66], [2.68, 10.81, 30.95], [8.3, 0.66, 30.92], [10.19, 7.19, 46.76], [7.28, 7.19, 46.76], [8.74, 5.74, 46.63], [10.19, 7.19, 44.71], [7.29, 7.19, 44.71], [8.74, 8.64, 44.53], [8.74, 5.73, 42.51], [10.19, 7.19, 42.51], [7.29, 7.19, 42.51], [8.74, 8.65, 40.47], [10.19, 7.19, 40.37], [7.28, 7.19, 40.37], [8.74, 5.73, 38.41], [10.2, 7.19, 38.24], [7.28, 7.19, 38.24], [8.69, 8.78, 36.3], [8.71, 5.52, 36.33], [8.76, 5.86, 34.38], [10.14, 7.24, 34.66], [7.26, 7.16, 34.55], [8.84, 5.92, 32.5], [8.69, 8.71, 32.03], [4.37, 7.19, 46.76], [1.46, 7.19, 46.76], [2.92, 5.74, 46.63], [4.37, 7.19, 44.71], [1.46, 7.19, 44.71], [2.92, 8.64, 44.53], [2.92, 5.73, 42.51], [4.37, 7.19, 42.51], [1.46, 7.19, 42.51], [2.91, 8.65, 40.47], [4.37, 7.19, 40.37], [1.46, 7.19, 40.37], [2.91, 5.73, 38.41], [4.37, 7.19, 38.24], [1.46, 7.19, 38.24], [2.89, 8.67, 36.35], [2.75, 5.75, 36.33], [2.92, 5.76, 34.35], [4.27, 7.27, 34.56], [1.45, 7.17, 34.14], [3.3, 5.65, 32.51], [3.21, 8.2, 32.12], [7.28, 4.28, 46.76], [4.37, 4.28, 46.76], [5.83, 2.83, 46.63], [7.28, 4.28, 44.71], [4.37, 4.28, 44.71], [5.83, 5.73, 44.53], [5.83, 2.82, 42.51], [7.28, 4.28, 42.51], [4.37, 4.28, 42.51], [5.83, 5.73, 40.47], [7.28, 4.28, 40.37], [4.37, 4.28, 40.37], [5.83, 2.82, 38.41], [7.28, 4.28, 38.24], [4.37, 4.28, 38.24], [5.85, 5.76, 36.37], [6.02, 2.84, 36.34], [5.8, 2.83, 34.38], [7.31, 4.25, 34.21], [4.46, 4.37, 34.67], [5.29, 2.76, 32.56], [5.89, 5.72, 32.53], [10.19, 1.37, 46.76], [7.28, 1.37, 46.76], [8.74, 11.56, 46.63], [10.19, 1.36, 44.71], [7.29, 1.36, 44.71], [8.74, 2.82, 44.53], [8.74, 11.56, 42.51], [10.19, 1.37, 42.51], [7.29, 1.37, 42.51], [8.74, 2.82, 40.47], [10.19, 1.37, 40.37], [7.28, 1.36, 40.37], [8.74, 11.56, 38.41], [10.2, 1.36, 38.24], [7.28, 1.37, 38.24], [8.73, 2.88, 36.35], [8.58, 11.55, 36.28], [8.74, -0.0, 34.31], [10.07, 1.48, 34.49], [7.2, 1.32, 34.23], [9.22, 11.19, 32.53], [9.07, 3.31, 32.22], [1.46, 4.28, 46.76], [10.2, 4.28, 46.76], [0.01, 2.83, 46.63], [1.46, 4.28, 44.71], [10.2, 4.28, 44.71], [0.0, 5.73, 44.53], [11.65, 2.82, 42.51], [1.46, 4.28, 42.51], [10.2, 4.28, 42.51], [11.65, 5.73, 40.47], [1.46, 4.28, 40.37], [10.2, 4.28, 40.37], [11.65, 2.82, 38.41], [1.46, 4.28, 38.24], [10.2, 4.28, 38.24], [0.01, 5.8, 36.35], [11.62, 2.91, 36.33], [0.03, 2.84, 34.33], [1.53, 4.24, 34.28], [10.31, 4.38, 34.26], [11.75, 2.5, 32.51], [11.48, 6.1, 32.35], [4.37, 1.37, 46.76], [1.46, 1.37, 46.76], [2.92, 11.56, 46.63], [4.37, 1.36, 44.71], [1.46, 1.36, 44.71], [2.92, 2.82, 44.53], [2.92, 11.56, 42.51], [4.37, 1.37, 42.51], [1.46, 1.37, 42.51], [2.91, 2.82, 40.47], [4.37, 1.37, 40.37], [1.46, 1.36, 40.37], [2.91, 11.56, 38.41], [4.37, 1.36, 38.24], [1.46, 1.37, 38.24], [2.89, 2.89, 36.31], [2.93, 11.39, 36.32], [2.87, -0.01, 34.36], [4.37, 1.4, 34.75], [1.44, 1.36, 34.67], [3.07, 0.56, 32.56], [2.73, 3.05, 32.03], [7.28, 10.11, 46.76], [4.37, 10.1, 46.76], [5.83, 8.65, 46.63], [7.28, 10.1, 44.71], [4.37, 10.1, 44.71], [5.83, 11.56, 44.53], [5.83, 8.64, 42.51], [7.28, 10.1, 42.51], [4.37, 10.1, 42.51], [5.83, 11.56, 40.47], [7.28, 10.1, 40.37], [4.37, 10.1, 40.37], [5.83, 8.65, 38.41], [7.28, 10.1, 38.24], [4.37, 10.1, 38.24], [5.81, 11.6, 36.36], [5.82, 8.75, 36.3], [5.81, 8.74, 34.31], [7.3, 10.08, 34.23], [4.41, 10.19, 34.2], [5.76, 8.25, 32.51], [5.56, 0.2, 32.3], [1.46, 10.11, 46.76], [10.2, 10.1, 46.76], [0.01, 8.65, 46.63], [1.46, 10.1, 44.71], [10.2, 10.1, 44.71], [0.0, 11.56, 44.53], [11.65, 8.64, 42.51], [1.46, 10.1, 42.51], [10.2, 10.1, 42.51], [11.65, 11.56, 40.47], [1.46, 10.1, 40.37], [10.2, 10.1, 40.37], [11.65, 8.65, 38.41], [1.46, 10.1, 38.24], [10.2, 10.1, 38.24], [0.01, -0.01, 36.34], [0.21, 8.54, 36.31], [11.63, 8.81, 34.35], [1.44, 10.16, 34.29], [10.26, 10.18, 34.75], [11.17, 8.58, 32.57], [11.48, 0.05, 31.69]], "largest_force_eV_per_A": 0.049}, "notes_on_the_results": {"warnings": ["Alone, the slab of PdSe has states deep in its gap, as a face that isn't fully reconstructed does. Its bare levels, the dipole and the work may therefore be far from a real surface's.", "The joined cell has rearranged, moving an atom of Pd in PdSe by 2.3 Å, and another search could end elsewhere.", "Alone, the slab of PdSe has rearranged, moving an atom of Pd by 2.1 Å, much as in the joined cell. Its bare levels are that slab's, and the work is measured against it."]}, "run_times": ["structure search with the learned potential PET-MAD and D3 (344 atoms): 1,337 s on 16 vCPUs (AMD EPYC).", "r²SCAN+rVV10 potentials and edges of a bulk crystal in our DFT code (48 atoms): 15 s on 16 vCPUs (AMD EPYC).", "HSE06 band edges of a bulk crystal in our DFT code (48 atoms): 32 s on 60 vCPUs (AMD EPYC).", "r²SCAN+rVV10 relaxation of a slab in our DFT code, 2 runs (344 atoms): 1,472 to 2,686 s each on 60 vCPUs (AMD EPYC).", "r²SCAN+rVV10 single point of a slab in our DFT code, 2 runs (344 atoms): 441 to 541 s each on 60 vCPUs (AMD EPYC).", "r²SCAN+rVV10 relaxation of a slab in our DFT code, 2 runs (168 to 176 atoms): 576 to 746 s each on 16 vCPUs (AMD EPYC, Intel Xeon).", "r²SCAN+rVV10 single point of a slab in our DFT code, 2 runs (168 to 176 atoms): 99 to 236 s each on 16 vCPUs (AMD EPYC, Intel Xeon).", "r²SCAN+rVV10 relaxation of a slab in our DFT code (176 atoms): 1,343 s on 16 vCPUs (AMD EPYC).", "r²SCAN+rVV10 single point of a slab in our DFT code (176 atoms): 721 s on 16 vCPUs (Intel Xeon)."]}